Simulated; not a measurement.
{"formula": "Cs2GeW3O12", "space_group": "C2", "property": "orbital make-up of the electronic states", "method": {"name": "r²SCAN, with Löwdin's projections of the states", "program": "our DFT code", "known_error": "In our tests on 61 crystals, our DFT code and VASP agreed within 0.05 eV on a centre and 1 point on a share nine times in ten, but another choice of orbitals often changes a share by 10 to 60% of itself, and typically moves a centre by 0.1 eV, or by 0.3 for an early metal's d and 0.7 for a metal's p."}, "notes": ["Our DFT code projects the states on free atoms' orbitals, made orthogonal by Löwdin's method, and our own script averages over energy, so counts and shares are approximate.", "A shell's centre is the mean energy of the middle 80% of its filled states, over all its element's atoms, and its marks are the means around their 10% and 90% points. Its count includes its share of the bonds, so a formally empty shell has one too.", "What a shell has below the lowest energy that is counted, as in the 2s bands of N, O and F, is left out, so its count can be short.", "Energies are from the valence-band top, and states are counted down to −12 eV, or −17 for Cs 5p and Ge 4s. A shell may have gaps between its marks, so its centre is a mean and needn't be a level. Weight in a distant band can pull a mark far out, and the centre too.", "The shares of the highest filled and the lowest empty state are means over any states that are degenerate with them. Those within 0.3 eV can differ, since a flatter band nearby can outweigh that state.", "The rest of the states lies in shells that aren't named, such as most elements' outer s, or in no orbital, as between the atoms. Most metals' empty p shells aren't projected on, so their neighbours' counts and shares take in part of that weight.", "The empty d shell of Cs isn't projected on, so the other atoms' shares take in part of that weight.", "These states are calculated without spin–orbit coupling, which would split Cs 5p and W 5d.", "The remaining notes are on the crystal's structure and ground state.", "In a wide-gap oxide of Ti, V, Nb, Ta, Mo or W, the gap in r²SCAN is typically 0 to 15% below the measured edge of absorption, by our tests."], "values": {"filled_shells": {"Cs 5p": {"electrons_per_atom": 6.0, "centre_eV": -6.06, "lower_mark_eV": -6.4, "upper_mark_eV": -4.9}, "Ge 4s": {"electrons_per_atom": 0.5, "centre_eV": -7.68, "lower_mark_eV": -8.2, "upper_mark_eV": -5.2}, "Ge 4p": {"electrons_per_atom": 0.9, "centre_eV": -4.7, "lower_mark_eV": -6.0, "upper_mark_eV": -2.2}, "W 5d": {"electrons_per_atom": 3.1, "centre_eV": -4.2, "lower_mark_eV": -6.1, "upper_mark_eV": -2.0}, "O 2p": {"electrons_per_atom": 4.9, "centre_eV": -2.4, "lower_mark_eV": -5.5, "upper_mark_eV": -0.4}}, "shares_within_0.3_eV_of_the_valence_band_top_percent": {"O 2p": 96, "W 5d": 2, "the rest": 2}, "shares_within_0.3_eV_of_the_conduction_band_bottom_percent": {"W 5d": 69, "O 2p": 27, "the rest": 4}, "shares_of_the_highest_filled_state_percent": {"O 2p": 99, "the rest": 1}, "shares_of_the_lowest_empty_state_percent": {"W 5d": 70, "O 2p": 25, "the rest": 5}}, "structure": {"cell": {"a": 12.093, "b": 7.357, "c": 7.081, "beta": 122.8}, "sites": [["Cs", "4c", 0.1296, 0, 0.373], ["Ge", "2a", 0, 0.4742, 0], ["W", "2b", 0, 0.5122, 0.5], ["W", "4c", 0.2481, 0.2563, 0.9802], ["O", "4c", 0.0576, 0.4766, 0.3058], ["O", "4c", 0.1235, 0.6564, 0.0571], ["O", "4c", 0.1246, 0.2939, 0.0572], ["O", "4c", 0.1284, 0.6721, 0.6848], ["O", "4c", 0.1318, 0.3014, 0.6831], ["O", "4c", 0.1837, 0.9833, 0.9449]], "relaxed_in": "r²SCAN", "starting_structure": "a guess, made by putting other elements into another crystal's structure, and relaxing or resizing it with learned potentials"}, "ground_state": {"method": "r²SCAN", "program": "our DFT code", "energy_above_hull_meV_per_atom": 0, "magnetic_order": "none"}, "notes_on_the_results": {"notes": ["The highest energy at which Cs 5p holds most of the states is −5.84 eV, with no empty range between that and the next filled states."]}, "run_times": {"this_property": ["Our DFT code, r²SCAN single point with density of states (18 atoms, 5×5×5 k-mesh, 10×10×10 k-mesh for the density of states): 99 s on 16 vCPUs (AMD EPYC)."]}}